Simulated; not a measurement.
{"series": "Nb clusters on a free monolayer of MoS₂, with one top S in 16 missing", "what_changes": "the number of atoms", "about": "These values are gathered from the members' own records, and the series may have further members that aren't given here. A pair of members is compared in the methods that have both. The methods disagree on it if two put it in opposite orders, each by more than any stated margin, and it's otherwise too close to tell if one is within that margin. Signs are counted likewise. A percentage is null where the mean size is within the margin. Agreement between methods doesn't show that they're right.", "quantities": [{"quantity": "binding of the last atom, against a lone adatom, in eV", "methods_and_checks": ["Slab DFT in our DFT code, on the lowest flat and heaped clusters that a search with learned potentials and DFT found. Each semilocal method relaxed those, and any hybrid's or VASP's values are single points. A positive binding is a gain. One that breaks or much stretches a bond of the slab counts as reacted, and is used only where no other was found, or where most clusters react. A cluster is heaped if an atom sits on top of others, or stands over 1.2 Å above one and clearly further from the slab, so an upright one counts. Any other is called flat, and can be tilted, puckered or even three-dimensional. Either may be a saddle. This method missed our own marks against measurements. In r²SCAN+rVV10, dimers' binding on metals had a median error of 47% (0.09 eV; always guessing the measured median gives 34%), too strong in 6 of 14, with the right sign in 10 of 11 changes over 0.1 eV. Lone atoms' binding, nearly all on metals, had a median error of 26% (0.53 eV; always guessing the measured median gives 15%), too strong in 21 of 26, with the right sign in 48 of 62 changes over 0.1 eV. Whether the flat cluster of six is the lower gave the observed wetting in 50 of 59 pairs, and wrongly said 'wets' in 9 and 'does not wet' in 0, while guessing that metals alone are wetted gets 50. No nitride, silica or passivated face was among these. The search can miss a form's lowest cluster, and the slab, its mesh or a sheet's cell can be too small. A search of twice the effort from another seed, on 25 random pairs whose surface mostly stays intact, ended over 0.1 eV lower for 8 of 129 structures and as much higher for 1 (by at most 1.2 eV, or 11% of that one's binding against free atoms). It found 6 forms that the first hadn't, and missed 3. With a denser mesh (and a metal one layer thicker) or a wider sheet, the binding per atom of 12 clusters of four against free atoms moved by at most 0.09 eV (2%). Heaped less flat moved by at most 0.11 eV (10% of its mean size), but for one case whose new search missed the lowest heap, by 2.0 eV."], "members": [{"member": "2 atoms", "note": "The lone adatom sits in the cell's one vacancy, so a binding against lone adatoms or smaller clusters sets one cluster on one vacancy against parts that each have their own. It's far weaker than the binding of an atom that arrives over the perfect sheet, and a negative value doesn't mean that the atoms repel. Its flat form's atoms differ in height by 0.9 Å, so that form isn't a level layer. A reacted structure lies 1.8 eV lower in r²SCAN+rVV10. Its own record lists doubts.", "r²SCAN+rVV10": -1.08, "PBEsol": -0.44, "rev-vdW-DF2": -0.6, "HSE06+D3(BJ)": -1.36}, {"member": "3 atoms", "note": "The lone adatom sits in the cell's one vacancy, so a binding against lone adatoms or smaller clusters sets one cluster on one vacancy against parts that each have their own. It's far weaker than the binding of an atom that arrives over the perfect sheet, and a negative value doesn't mean that the atoms repel. Its flat form's atoms differ in height by 1.1 Å, so that form isn't a level layer. A reacted structure lies 2.6 eV lower in r²SCAN+rVV10. Its own record lists doubts.", "r²SCAN+rVV10": -1.24, "PBEsol": -1.0, "rev-vdW-DF2": -1.02}, {"member": "4 atoms", "note": "The lone adatom sits in the cell's one vacancy, so a binding against lone adatoms or smaller clusters sets one cluster on one vacancy against parts that each have their own. It's far weaker than the binding of an atom that arrives over the perfect sheet, and a negative value doesn't mean that the atoms repel. Its flat form's atoms differ in height by 1.1 Å, so that form isn't a level layer. A reacted structure lies 3.1 eV lower in r²SCAN+rVV10. Its own record lists doubts.", "r²SCAN+rVV10": -0.2, "PBEsol": 0.22, "rev-vdW-DF2": -0.06}, {"member": "5 atoms", "note": "The lone adatom sits in the cell's one vacancy, so a binding against lone adatoms or smaller clusters sets one cluster on one vacancy against parts that each have their own. It's far weaker than the binding of an atom that arrives over the perfect sheet, and a negative value doesn't mean that the atoms repel. Its flat form's atoms differ in height by 1.2 Å, so that form isn't a level layer. A reacted structure lies 2.2 eV lower in r²SCAN+rVV10. Its own record lists doubts.", "r²SCAN+rVV10": -0.83, "PBEsol": -0.61, "rev-vdW-DF2": -0.34}, {"member": "6 atoms", "note": "The lone adatom sits in the cell's one vacancy, so a binding against lone adatoms or smaller clusters sets one cluster on one vacancy against parts that each have their own. It's far weaker than the binding of an atom that arrives over the perfect sheet, and a negative value doesn't mean that the atoms repel. Its flat form's atoms differ in height by 1.7 Å, so that form isn't a level layer. A reacted structure lies 2.2 eV lower in r²SCAN+rVV10. Its own record lists doubts.", "r²SCAN+rVV10": 0.15, "PBEsol": 0.51, "rev-vdW-DF2": 0.32}], "agreement": {"margin": 0.05, "all methods": {"on_each_member's_sign": {"agree": 4, "disagree": 1}, "on_each_pair's_order": {"agree": 9, "disagree": 1}}, "PBEsol against r²SCAN+rVV10": {"on_each_member's_sign": {"agree": 4, "disagree": 1}, "on_each_pair's_order": {"agree": 9, "disagree": 1}, "mean_difference": 0.376, "mean_absolute_difference_as_percent_of_the_mean_size": 53.7, "mean_absolute_difference_in_changes_between_members_as_percent_of_their_mean_size": 27.9}, "rev-vdW-DF2 against r²SCAN+rVV10": {"on_each_member's_sign": {"agree": 5, "disagree": 0}, "on_each_pair's_order": {"agree": 10, "disagree": 0}, "mean_difference": 0.3, "mean_absolute_difference_as_percent_of_the_mean_size": 42.9, "mean_absolute_difference_in_changes_between_members_as_percent_of_their_mean_size": 27.6}}}, {"quantity": "energy per atom over the bulk metal, in eV", "methods_and_checks": ["Slab DFT in our DFT code, on the lowest flat and heaped clusters that a search with learned potentials and DFT found. Each semilocal method relaxed those, and any hybrid's or VASP's values are single points. A positive binding is a gain. One that breaks or much stretches a bond of the slab counts as reacted, and is used only where no other was found, or where most clusters react. A cluster is heaped if an atom sits on top of others, or stands over 1.2 Å above one and clearly further from the slab, so an upright one counts. Any other is called flat, and can be tilted, puckered or even three-dimensional. Either may be a saddle. This method missed our own marks against measurements. In r²SCAN+rVV10, dimers' binding on metals had a median error of 47% (0.09 eV; always guessing the measured median gives 34%), too strong in 6 of 14, with the right sign in 10 of 11 changes over 0.1 eV. Lone atoms' binding, nearly all on metals, had a median error of 26% (0.53 eV; always guessing the measured median gives 15%), too strong in 21 of 26, with the right sign in 48 of 62 changes over 0.1 eV. Whether the flat cluster of six is the lower gave the observed wetting in 50 of 59 pairs, and wrongly said 'wets' in 9 and 'does not wet' in 0, while guessing that metals alone are wetted gets 50. No nitride, silica or passivated face was among these. The search can miss a form's lowest cluster, and the slab, its mesh or a sheet's cell can be too small. A search of twice the effort from another seed, on 25 random pairs whose surface mostly stays intact, ended over 0.1 eV lower for 8 of 129 structures and as much higher for 1 (by at most 1.2 eV, or 11% of that one's binding against free atoms). It found 6 forms that the first hadn't, and missed 3. With a denser mesh (and a metal one layer thicker) or a wider sheet, the binding per atom of 12 clusters of four against free atoms moved by at most 0.09 eV (2%). Heaped less flat moved by at most 0.11 eV (10% of its mean size), but for one case whose new search missed the lowest heap, by 2.0 eV."], "members": [{"member": "2 atoms", "note": "Its flat form's atoms differ in height by 0.9 Å, so that form isn't a level layer. A reacted structure lies 1.8 eV lower in r²SCAN+rVV10. Its own record lists doubts.", "r²SCAN+rVV10": 1.76, "PBEsol": 1.74, "rev-vdW-DF2": 1.74}, {"member": "3 atoms", "note": "Its flat form's atoms differ in height by 1.1 Å, so that form isn't a level layer. A reacted structure lies 2.6 eV lower in r²SCAN+rVV10. Its own record lists doubts.", "r²SCAN+rVV10": 2.0, "PBEsol": 2.0, "rev-vdW-DF2": 1.98}, {"member": "4 atoms", "note": "Its flat form's atoms differ in height by 1.1 Å, so that form isn't a level layer. A reacted structure lies 3.1 eV lower in r²SCAN+rVV10. Its own record lists doubts.", "r²SCAN+rVV10": 1.85, "PBEsol": 1.82, "rev-vdW-DF2": 1.86}, {"member": "5 atoms", "note": "Its flat form's atoms differ in height by 1.2 Å, so that form isn't a level layer. A reacted structure lies 2.2 eV lower in r²SCAN+rVV10. Its own record lists doubts.", "r²SCAN+rVV10": 1.89, "PBEsol": 1.89, "rev-vdW-DF2": 1.84}, {"member": "6 atoms", "note": "Its flat form's atoms differ in height by 1.7 Å, so that form isn't a level layer. A reacted structure lies 2.2 eV lower in r²SCAN+rVV10. Its own record lists doubts.", "r²SCAN+rVV10": 1.75, "PBEsol": 1.74, "rev-vdW-DF2": 1.72}], "agreement": {"margin": 0.04, "all methods": {"on_each_member's_sign": {"agree": 5, "disagree": 0}, "on_each_pair's_order": {"agree": 8, "disagree": 0, "too_close_to_tell": 2}}, "PBEsol against r²SCAN+rVV10": {"on_each_member's_sign": {"agree": 5, "disagree": 0}, "on_each_pair's_order": {"agree": 8, "disagree": 0, "too_close_to_tell": 2}, "mean_difference": -0.012, "mean_absolute_difference_as_percent_of_the_mean_size": 0.6, "mean_absolute_difference_in_changes_between_members_as_percent_of_their_mean_size": 12.7}, "rev-vdW-DF2 against r²SCAN+rVV10": {"on_each_member's_sign": {"agree": 5, "disagree": 0}, "on_each_pair's_order": {"agree": 8, "disagree": 0, "too_close_to_tell": 2}, "mean_difference": -0.022, "mean_absolute_difference_as_percent_of_the_mean_size": 1.4, "mean_absolute_difference_in_changes_between_members_as_percent_of_their_mean_size": 20.6}}}, {"quantity": "heaped less flat, for the whole cluster (positive if flat is lower), in eV", "methods_and_checks": ["Slab DFT in our DFT code, on the lowest flat and heaped clusters that a search with learned potentials and DFT found. Each semilocal method relaxed those, and any hybrid's or VASP's values are single points. A positive binding is a gain. One that breaks or much stretches a bond of the slab counts as reacted, and is used only where no other was found, or where most clusters react. A cluster is heaped if an atom sits on top of others, or stands over 1.2 Å above one and clearly further from the slab, so an upright one counts. Any other is called flat, and can be tilted, puckered or even three-dimensional. Either may be a saddle. This method missed our own marks against measurements. In r²SCAN+rVV10, dimers' binding on metals had a median error of 47% (0.09 eV; always guessing the measured median gives 34%), too strong in 6 of 14, with the right sign in 10 of 11 changes over 0.1 eV. Lone atoms' binding, nearly all on metals, had a median error of 26% (0.53 eV; always guessing the measured median gives 15%), too strong in 21 of 26, with the right sign in 48 of 62 changes over 0.1 eV. Whether the flat cluster of six is the lower gave the observed wetting in 50 of 59 pairs, and wrongly said 'wets' in 9 and 'does not wet' in 0, while guessing that metals alone are wetted gets 50. No nitride, silica or passivated face was among these. The search can miss a form's lowest cluster, and the slab, its mesh or a sheet's cell can be too small. A search of twice the effort from another seed, on 25 random pairs whose surface mostly stays intact, ended over 0.1 eV lower for 8 of 129 structures and as much higher for 1 (by at most 1.2 eV, or 11% of that one's binding against free atoms). It found 6 forms that the first hadn't, and missed 3. With a denser mesh (and a metal one layer thicker) or a wider sheet, the binding per atom of 12 clusters of four against free atoms moved by at most 0.09 eV (2%). Heaped less flat moved by at most 0.11 eV (10% of its mean size), but for one case whose new search missed the lowest heap, by 2.0 eV."], "members": [{"member": "3 atoms", "note": "Its flat form's atoms differ in height by 1.1 Å, so that form isn't a level layer. A reacted structure lies 2.6 eV lower in r²SCAN+rVV10. Its own record lists doubts.", "r²SCAN+rVV10": 0.61, "PBEsol": 0.63, "rev-vdW-DF2": 0.5}, {"member": "4 atoms", "note": "Its flat form's atoms differ in height by 1.1 Å, so that form isn't a level layer. A reacted structure lies 3.1 eV lower in r²SCAN+rVV10. Its own record lists doubts.", "r²SCAN+rVV10": 0.75, "PBEsol": 0.76, "rev-vdW-DF2": 0.49, "HSE06+D3(BJ)": 0.88}, {"member": "5 atoms", "note": "Its flat form's atoms differ in height by 1.2 Å, so that form isn't a level layer. A reacted structure lies 2.2 eV lower in r²SCAN+rVV10. Its own record lists doubts.", "r²SCAN+rVV10": -0.59, "PBEsol": -0.44, "rev-vdW-DF2": -0.8}, {"member": "6 atoms", "note": "Its flat form's atoms differ in height by 1.7 Å, so that form isn't a level layer. A reacted structure lies 2.2 eV lower in r²SCAN+rVV10. Its own record lists doubts.", "r²SCAN+rVV10": -1.44, "PBEsol": -1.21, "rev-vdW-DF2": -1.41, "HSE06+D3(BJ)": -1.09}], "agreement": {"margin": 0.05, "all methods": {"on_each_member's_sign": {"agree": 4, "disagree": 0}, "on_each_pair's_order": {"agree": 5, "disagree": 0, "too_close_to_tell": 1}}, "PBEsol against r²SCAN+rVV10": {"on_each_member's_sign": {"agree": 4, "disagree": 0}, "on_each_pair's_order": {"agree": 6, "disagree": 0}, "mean_difference": 0.102, "mean_absolute_difference_as_percent_of_the_mean_size": 12.1, "mean_absolute_difference_in_changes_between_members_as_percent_of_their_mean_size": 10.2}, "rev-vdW-DF2 against r²SCAN+rVV10": {"on_each_member's_sign": {"agree": 4, "disagree": 0}, "on_each_pair's_order": {"agree": 5, "disagree": 0, "too_close_to_tell": 1}, "mean_difference": -0.138, "mean_absolute_difference_as_percent_of_the_mean_size": 18.0, "mean_absolute_difference_in_changes_between_members_as_percent_of_their_mean_size": 12.5}, "HSE06+D3(BJ) against r²SCAN+rVV10": {"on_each_member's_sign": {"agree": 2, "disagree": 0}, "on_each_pair's_order": {"agree": 1, "disagree": 0}, "mean_difference": 0.24, "mean_absolute_difference_as_percent_of_the_mean_size": 21.9, "mean_absolute_difference_in_changes_between_members_as_percent_of_their_mean_size": 10.0}}}]}